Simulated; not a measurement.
{"series": "Adsorption of the carboxylic acids, RCOOH, on bare C54-TiSi₂(001)", "what_changes": "the group R", "about": "These values are gathered from the members' own records, and the series may have further members that aren't given here. A pair of members is compared in the methods that have both. The methods disagree on it if two put it in opposite orders, each by more than any stated margin, and it's otherwise too close to tell if one is within that margin. Signs are counted likewise. A percentage is null where the mean size is within the margin. Agreement between methods doesn't show that they're right.", "quantities": [{"quantity": "adsorption energy, in eV", "methods_and_checks": ["Plane-wave PAW DFT, with one adsorbate in a periodic slab's cell. A learned potential proposed the poses, r²SCAN+rVV10 relaxed the best, and the other functionals took its lowest structure, which they relaxed again on metals and left as it was elsewhere, so another form may be lower in them. Each value is for the lowest structure found in which the adsorbate stays whole, counted from the clean slab and the free adsorbate, and is negative for binding. A member that reacted in every start, or in effect in its lowest structure, is missing. Reactions weren't searched for and no barrier was calculated, so a member with no remark on a lower product may be only metastable too. Members can also differ in their cell, as each one's coverage shows, and unlike surfaces in their slab's thickness and in how fully they're ended."], "members": [{"member": "HCOOH", "note": "0.6 per nm²; O bonded to the surface's Ti at 2.17 Å; counted from a metastable form of the clean slab; its class is unchecked against measurements", "r²SCAN+rVV10": -2.26, "rev-vdW-DF2": -2.05, "optB88-vdW": -2.08}, {"member": "AcOH", "note": "0.6 per nm²; O bonded to the surface's Ti at 2.15 Å; counted from a metastable form of the clean slab; its class is unchecked against measurements", "r²SCAN+rVV10": -2.24, "rev-vdW-DF2": -2.07, "optB88-vdW": -2.1}, {"member": "EtCOOH", "note": "0.6 per nm²; O bonded to the surface's Ti at 2.14 Å, with 2 Si–Si bonds of the slab opened; counted from a metastable form of the clean slab; its class is unchecked against measurements; its own record has a doubt", "r²SCAN+rVV10": -2.21, "rev-vdW-DF2": -2.05, "optB88-vdW": -2.1}, {"member": "CF3COOH", "note": "0.6 per nm²; O bonded to the surface's Ti at 2.19 Å; counted from a metastable form of the clean slab; its class is unchecked against measurements", "r²SCAN+rVV10": -2.68, "rev-vdW-DF2": -2.44, "optB88-vdW": -2.51}], "agreement": {"margin": 0.05, "all methods": {"on_each_member's_sign": {"agree": 4, "disagree": 0}, "on_each_pair's_order": {"agree": 3, "disagree": 0, "too_close_to_tell": 3}}, "rev-vdW-DF2 against r²SCAN+rVV10": {"on_each_member's_sign": {"agree": 4, "disagree": 0}, "on_each_pair's_order": {"agree": 3, "disagree": 0, "too_close_to_tell": 3}, "mean_difference": 0.195, "mean_absolute_difference_as_percent_of_the_mean_size": 8.3, "mean_absolute_difference_in_changes_between_members_as_percent_of_their_mean_size": 19.6}, "optB88-vdW against r²SCAN+rVV10": {"on_each_member's_sign": {"agree": 4, "disagree": 0}, "on_each_pair's_order": {"agree": 3, "disagree": 0, "too_close_to_tell": 3}, "mean_difference": 0.15, "mean_absolute_difference_as_percent_of_the_mean_size": 6.4, "mean_absolute_difference_in_changes_between_members_as_percent_of_their_mean_size": 16.8}}}]}